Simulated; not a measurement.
{"series": "Competing phases: a (hkl) superlattice of rutile TiO₂ and SnO₂, with 2 and 1 planes of cations in turn, stress-free", "what_changes": "the layers' plane", "about": "These values are gathered from the members' own records, and the series may have further members that aren't given here. A pair of members is compared in the methods that have both. The methods disagree on it if two put it in opposite orders, each by more than any stated margin, and it's otherwise too close to tell if one is within that margin. Signs are counted likewise. A percentage is null where the mean size is within the margin. Agreement between methods doesn't show that they're right.", "quantities": [{"quantity": "its energy over the compounds into which it could split, in meV per formula unit", "methods_and_checks": ["DFT in VASP at 0 K, in small ordered cells, from structures that the learned potential PET-MAD proposed. Each functional has its own relaxations, but for HSE06, which is on the r²SCAN+rVV10 structures. For such cells it has no check against measurements."], "members": [{"member": "(001)", "r²SCAN+rVV10": 87.7, "PBEsol": 93.3, "LDA": 99.7, "HSE06": 86.2}, {"member": "(100)", "r²SCAN+rVV10": 54.1, "PBEsol": 54.9, "LDA": 60.1, "HSE06": 53.6}, {"member": "(101)", "r²SCAN+rVV10": 68.1, "PBEsol": 68.7, "LDA": 79.8, "HSE06": 64.2}, {"member": "(110)", "r²SCAN+rVV10": 87.3, "PBEsol": 90.4, "LDA": 102.4, "HSE06": 83.9}], "agreement": {"margin": 1.5, "all methods": {"on_each_member's_sign": {"agree": 4, "disagree": 0}, "on_each_pair's_order": {"agree": 5, "disagree": 1}}, "PBEsol against r²SCAN+rVV10": {"on_each_member's_sign": {"agree": 4, "disagree": 0}, "on_each_pair's_order": {"agree": 5, "disagree": 0, "too_close_to_tell": 1}, "mean_difference": 2.53, "mean_absolute_difference_as_percent_of_the_mean_size": 3.4, "mean_absolute_difference_in_changes_between_members_as_percent_of_their_mean_size": 14.4}, "LDA against r²SCAN+rVV10": {"on_each_member's_sign": {"agree": 4, "disagree": 0}, "on_each_pair's_order": {"agree": 5, "disagree": 0, "too_close_to_tell": 1}, "mean_difference": 11.2, "mean_absolute_difference_as_percent_of_the_mean_size": 15.1, "mean_absolute_difference_in_changes_between_members_as_percent_of_their_mean_size": 23.0}, "HSE06 against r²SCAN+rVV10": {"on_each_member's_sign": {"agree": 4, "disagree": 0}, "on_each_pair's_order": {"agree": 5, "disagree": 0, "too_close_to_tell": 1}, "mean_difference": -2.32, "mean_absolute_difference_as_percent_of_the_mean_size": 3.1, "mean_absolute_difference_in_changes_between_members_as_percent_of_their_mean_size": 10.1}}}]}